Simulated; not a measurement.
{"material": "Pnnm CrB₄(001) on R-3m B₆O(0001)", "family": "metals on semiconductors and insulators", "design": {"substrate": "B6O", "film": "CrB4", "fit": 1}, "method": "One abrupt interface between two stoichiometric slabs in vacuum, at 0 K, with the film strained to the substrate. Indices are on the axes of each space group's standard setting. Each crystal was relaxed beforehand in r²SCAN+rVV10 in VASP. The learned potential PET-MAD ranked its faces and endings, and with D3 chose the arrangement, and but for magnetic metals and some other magnets set the film's thinning and inner displacements and each slab's far face, which DFT holds as they are. r²SCAN+rVV10 in our DFT code (PAW, 480 eV, dipole correction) relaxed up to 6 Å on each side of the interface, and the same atoms of each slab alone, for up to three pairs of endings. The values are those of the pair with the highest work of separation less the cost of its two cuts, which is the potential's less what the bare slabs gain in DFT. Band edges are those of the unstrained bulk crystals in HSE06, plus any spin–orbit shift from r²SCAN in VASP, lined up by the atoms' potentials in each slab's middle, and followed to the interface along any field there.", "check_against_measurements": {"summary": "The barriers were compared with published measurements on 249 pairs, whatever face was measured and with a pair's two barriers related by its measured gap, and were 0.45 eV off for electrons and 0.53 for holes (root mean square), with the largest misses on wide gaps. Their differences between two substrates under one metal beat predicting none, though for electrons only narrowly without the gaps of over 5 eV, but those between two metals on one substrate didn't: they were 0.44 eV off against 0.38, though 70% of those measured at 0.2 eV or more had the right sign. The works were compared with those of 62 pairs, mostly from liquid drops on ceramics or glass and then raised by 28% (the median by which the solid metals' calculated surface energies exceed their liquids' measured surface tensions), and were 0.76 J/m² too high on average, most of all on nitrides, SiC and diamond, and their differences were worse than predicting none (1.04 against 0.54 J/m²). The dipole is unchecked. Where two metals' barriers were calculated to differ by 0.65 eV or more, the measured difference was typically a third of that, so a ranking of metals is the calculation's, and may not hold in real contacts. The 25 electron barriers that were calculated at 0.6 eV or less, with 1.5 eV or more for holes, were 0.5 eV too low on average. About a fifth of the library was added after this comparison: most of its magnets, ordered alloys and semimetals, every crystal of over 24 atoms, and those with Pr, Nd or a noble gas. Eleven electron barriers with those metals, seven of them Cr's, were then 0.77 eV off, or 0.43 without Cr on BN, which was 2.2 eV too low. Three more were stopped unfinished.", "properties": {"electron barrier": {"bar": "missed, with an error in a change of substrate of 0.63 eV, against a bar of 0.40 and 1.31 for predicting no change", "least_change_taken_as_resolved": "0.65 eV"}, "hole barrier": {"bar": "missed, with an error in a change of substrate of 0.80 eV, against a bar of 0.40 and 1.71 for predicting no change", "least_change_taken_as_resolved": "0.8 eV"}}, "failed": {"a barrier's change between two metals on one substrate": "an error of 0.44 eV, against a bar of 0.40 and 0.38 for predicting no change", "work of separation": "an error in a change of 1.04 J/m², against a bar of 0.45 and 0.54 for predicting no change"}}, "known_limit": "Against measurements of liquid metals on crystals with a gap, this method's works of separation did worse than predicting no change. They are those of ideal, clean faces, and can be many times the measured ones, above all on diamond, SiC and nitrides.", "warnings": ["Nothing tests how far the two crystals would react in time, or whether this interface could be grown. Other faces, endings or oxygen contents can give very different values."], "caution": "Some of these results are doubtful; see the notes after them.", "substrate": {"formula": "B6O", "space_group": "R-3m", "lattice_lengths_A": [5.373, 5.373, 12.259], "face": "(0001)", "cells_in_the_ending": 1, "outer_planes_before_relaxing": "B₃, B₃O at 1.0 Å, B₃O at 1.8 Å, B₃ at 2.8 Å", "on_the_relaxed_bare_face": "each element's outermost atom lies at a depth of 0.0 Å for B and 0.8 Å for O", "hse06_gap_eV": 2.8, "r2scan_rvv10_gap_without_spin_orbit_coupling_eV": 2.11, "spin_orbit_coupling_included": false, "bare_ionisation_energy_eV": 7.45, "bare_electron_affinity_eV": 4.65}, "film": {"formula": "CrB4", "space_group": "Pnnm", "lattice_lengths_A": [4.706, 5.452, 2.845], "face": "(001)", "cells_in_the_ending": 1, "outer_planes_before_relaxing": "CrB₄, CrB₄ at 1.4 Å, CrB₄ at 2.8 Å", "on_the_relaxed_bare_face": "each element's outermost atom lies at a depth of 0.0 Å for B and 0.1 Å for Cr", "note": "The lattice lengths are the unstrained crystal's, and the bare levels the strained film's.", "bare_work_function_eV": 4.89}, "fit": "2 cells of CrB₄(001) on 2 of B₆O(0001), with [010] along [11-20], in 50.0 Å² and 182 atoms; the film is strained by −1.1% and −1.5% in the plane and +1.1% along its normal", "values": {"electron_barrier_eV": 0.22, "hole_barrier_eV": 2.58, "work_of_separation_J_per_m2": 4.73, "shortest_distance_across_A": 1.72, "interface_dipole_eV": 0.02}, "standard_errors": {"electron_barrier_eV": 0.2, "hole_barrier_eV": 0.2, "interface_dipole_eV": 0.2}, "definitions": {"electron_barrier_eV": "The substrate's conduction edge less the Fermi level.", "hole_barrier_eV": "The Fermi level less the substrate's valence edge.", "work_of_separation_J_per_m2": "The energy to part the interface into two relaxed slabs, with the film still strained.", "shortest_distance_across_A": "The shortest distance between an atom of the substrate and one of the film.", "interface_dipole_eV": "How far joining raises the film's levels against the substrate's, from where a common vacuum level puts them.", "standard_errors": "Rough allowances for tied endings, a field in a slab, charge in r²SCAN's bands or a semimetal's gap on the k-mesh. They aren't statistical, and leave out the method's own error."}, "search": ["the learned potential PET-MAD, with D3's dispersion, relaxed 32 placings, and has a work of separation of 4.99 J/m² for this one", "B₆O ends, before relaxing and in one cell of its face, in B₃, B₃O at 1.0 Å, B₃O at 1.8 Å, B₃ at 2.8 Å", "CrB₄ ends, before relaxing and in one cell of its face, in CrB₄, CrB₄ at 1.4 Å, CrB₄ at 2.8 Å"], "other_endings": [], "bonding": "shortest distance across 1.72 Å (B–B, the film's atom first); contacts within 1.17 times their covalent radii and 0.7 Å of both atoms' shortest: B–B 12.0 per nm² at 1.72–1.94 Å, Cr–B 4.0 per nm² at 2.23–2.38 Å", "structure": {"cell_A": [[5.373, 0.0, 0.0], [0.0, 9.306, 0.0], [0.0, 0.0, 38.4]], "symbols": "B B B O B B B B B B O B B B B B B O B B B B B B O B B B B B B O B B B B B B O B B B B B B O B B B B B B O B B B B B B O B B B B B B O B B B B B B O B B B B B B O B B B B B B O B B B B B B O B B B B B B O B B B B B B O B B B Cr B B B B Cr B B B B Cr B B B B Cr B B B B Cr B B B B Cr B B B B Cr B B B B Cr B B B B Cr B B B B Cr B B B B Cr B B B B Cr B B B B Cr B B B B Cr B B B B", "substrate_atoms": 112, "positions_from_the_learned_potential_A": [[2.69, 2.49, 6.78], [1.87, 1.08, 6.78], [3.5, 1.08, 6.78], [0.0, 3.1, 7.53], [0.0, 4.55, 7.74], [4.12, 2.38, 7.73], [1.26, 2.38, 7.74], [2.69, 3.2, 8.4], [1.26, 0.73, 8.4], [4.12, 0.73, 8.39], [0.0, 0.0, 8.69], [2.69, 0.53, 9.43], [3.57, 2.06, 9.43], [1.8, 2.06, 9.43], [0.0, 4.13, 10.74], [4.48, 2.59, 10.74], [0.89, 2.59, 10.74], [0.0, 0.0, 11.57], [0.0, 1.47, 11.79], [1.41, 3.92, 11.79], [3.96, 3.92, 11.79], [2.69, 0.08, 12.44], [3.96, 2.29, 12.44], [1.41, 2.29, 12.44], [2.69, 1.55, 12.67], [0.0, 2.07, 13.5], [0.89, 3.62, 13.5], [4.48, 3.62, 13.5], [0.0, 1.03, 14.82], [1.8, 4.14, 14.82], [3.58, 4.14, 14.82], [2.69, 1.55, 15.65], [2.69, 3.02, 15.88], [1.41, 0.82, 15.88], [3.96, 0.82, 15.88], [0.0, 1.63, 16.53], [1.27, 3.84, 16.53], [4.1, 3.84, 16.53], [0.0, 3.1, 16.75], [2.69, 3.63, 17.58], [0.89, 0.52, 17.59], [4.48, 0.51, 17.59], [2.7, 2.58, 18.9], [1.8, 1.05, 18.91], [3.57, 1.04, 18.91], [0.02, 3.1, 19.73], [5.37, 4.57, 19.95], [4.12, 2.35, 19.95], [1.29, 2.37, 19.98], [2.73, 3.19, 20.6], [1.27, 0.74, 20.59], [4.1, 0.71, 20.62], [5.37, 9.3, 20.76], [2.62, 0.45, 21.72], [3.65, 2.01, 21.7], [1.85, 2.1, 21.7], [0.0, 7.15, 6.78], [4.56, 5.73, 6.78], [0.81, 5.73, 6.78], [2.69, 7.76, 7.53], [2.69, 9.21, 7.74], [1.43, 7.03, 7.73], [3.94, 7.03, 7.74], [5.37, 7.86, 8.4], [3.94, 5.38, 8.4], [1.43, 5.38, 8.39], [2.69, 4.65, 8.69], [0.0, 5.19, 9.43], [0.88, 6.71, 9.43], [4.49, 6.71, 9.43], [2.69, 8.78, 10.74], [1.8, 7.24, 10.74], [3.58, 7.24, 10.74], [2.69, 4.65, 11.57], [2.69, 6.12, 11.79], [4.1, 8.57, 11.79], [1.27, 8.57, 11.79], [0.0, 4.73, 12.44], [1.27, 6.94, 12.44], [4.1, 6.94, 12.44], [0.0, 6.2, 12.67], [2.69, 6.73, 13.5], [3.58, 8.27, 13.5], [1.8, 8.27, 13.5], [2.69, 5.68, 14.82], [4.48, 8.79, 14.82], [0.89, 8.79, 14.82], [0.0, 6.2, 15.65], [0.0, 7.68, 15.88], [4.1, 5.47, 15.88], [1.27, 5.47, 15.88], [2.69, 6.28, 16.53], [3.96, 8.49, 16.53], [1.41, 8.49, 16.53], [2.69, 7.75, 16.75], [0.0, 8.28, 17.57], [3.57, 5.16, 17.58], [1.8, 5.16, 17.58], [5.37, 7.22, 18.86], [4.48, 5.68, 18.89], [0.88, 5.68, 18.9], [2.67, 7.76, 19.67], [2.67, 9.22, 19.96], [1.41, 7.02, 19.91], [3.94, 7.03, 19.91], [5.37, 7.84, 20.51], [3.94, 5.41, 20.57], [1.4, 5.4, 20.61], [2.69, 4.66, 20.85], [5.33, 5.16, 21.63], [0.85, 6.75, 21.62], [4.45, 6.76, 21.59], [3.13, 8.15, 31.59], [1.08, 2.85, 31.54], [5.18, 8.8, 31.54], [4.86, 2.5, 31.62], [1.41, 9.16, 31.62], [0.44, 1.17, 30.26], [2.43, 0.46, 30.35], [3.83, 1.89, 30.35], [4.1, 0.1, 30.32], [2.16, 2.24, 30.31], [3.13, 8.16, 28.87], [1.14, 2.76, 28.87], [5.13, 8.89, 28.87], [4.83, 2.42, 28.87], [1.43, 9.24, 28.87], [0.44, 1.17, 27.45], [2.44, 0.43, 27.45], [3.83, 1.92, 27.45], [4.12, 0.09, 27.45], [2.14, 2.26, 27.45], [3.14, 8.16, 26.03], [1.15, 2.74, 26.03], [5.12, 8.91, 26.04], [4.83, 2.43, 26.02], [1.43, 9.23, 26.04], [0.45, 1.16, 24.64], [2.43, 0.44, 24.6], [3.83, 1.96, 24.57], [4.1, 0.13, 24.57], [2.13, 2.28, 24.57], [3.2, 8.17, 23.22], [1.05, 2.72, 23.12], [5.24, 8.83, 23.43], [4.74, 2.41, 23.08], [1.5, 9.21, 23.24], [3.13, 3.5, 31.59], [1.08, 7.51, 31.54], [5.18, 4.15, 31.54], [4.86, 7.15, 31.62], [1.41, 4.5, 31.62], [0.44, 5.83, 30.26], [2.43, 5.11, 30.35], [3.83, 6.54, 30.35], [4.1, 4.76, 30.32], [2.16, 6.9, 30.31], [3.13, 3.5, 28.87], [1.14, 7.41, 28.87], [5.13, 4.24, 28.87], [4.83, 7.08, 28.87], [1.43, 4.58, 28.87], [0.44, 5.83, 27.45], [2.44, 5.08, 27.45], [3.83, 6.58, 27.45], [4.12, 4.74, 27.45], [2.14, 6.91, 27.45], [3.13, 3.5, 26.04], [1.16, 7.4, 26.03], [5.11, 4.25, 26.03], [4.84, 7.09, 26.04], [1.43, 4.57, 26.05], [0.45, 5.82, 24.71], [2.43, 5.1, 24.59], [3.85, 6.57, 24.59], [4.11, 4.75, 24.54], [2.17, 6.92, 24.56], [3.07, 3.49, 23.21], [1.18, 7.45, 23.19], [5.14, 4.23, 23.11], [4.88, 7.13, 23.25], [1.36, 4.44, 23.44]], "relaxed_positions_A": [[2.69, 2.49, 6.78], [1.87, 1.08, 6.78], [3.5, 1.08, 6.78], [0.0, 3.1, 7.53], [0.0, 4.55, 7.74], [4.12, 2.38, 7.73], [1.26, 2.38, 7.74], [2.69, 3.2, 8.4], [1.26, 0.73, 8.4], [4.12, 0.73, 8.39], [0.0, 0.0, 8.69], [2.69, 0.53, 9.43], [3.57, 2.06, 9.43], [1.8, 2.06, 9.43], [0.0, 4.13, 10.74], [4.48, 2.59, 10.74], [0.89, 2.59, 10.74], [0.0, 0.0, 11.57], [0.0, 1.47, 11.79], [1.41, 3.92, 11.79], [3.96, 3.92, 11.79], [2.69, 0.08, 12.44], [3.96, 2.29, 12.44], [1.41, 2.29, 12.44], [2.69, 1.55, 12.67], [0.0, 2.07, 13.5], [0.89, 3.62, 13.5], [4.48, 3.62, 13.5], [0.0, 1.03, 14.82], [1.8, 4.14, 14.82], [3.58, 4.14, 14.82], [2.69, 1.55, 15.65], [2.69, 3.02, 15.88], [1.41, 0.82, 15.88], [3.96, 0.82, 15.88], [0.0, 1.63, 16.53], [1.27, 3.84, 16.53], [4.1, 3.84, 16.53], [0.0, 3.1, 16.75], [2.69, 3.62, 17.58], [0.89, 0.52, 17.59], [4.49, 0.51, 17.59], [2.7, 2.58, 18.91], [1.81, 1.05, 18.92], [3.59, 1.04, 18.93], [0.02, 3.1, 19.74], [5.36, 4.58, 19.97], [4.13, 2.36, 19.98], [1.3, 2.38, 19.99], [2.73, 3.18, 20.6], [1.28, 0.74, 20.61], [4.1, 0.71, 20.66], [5.38, 9.3, 20.79], [2.64, 0.49, 21.72], [3.66, 2.02, 21.7], [1.86, 2.11, 21.7], [0.0, 7.15, 6.78], [4.56, 5.73, 6.78], [0.81, 5.73, 6.78], [2.69, 7.76, 7.53], [2.69, 9.21, 7.74], [1.43, 7.03, 7.73], [3.94, 7.03, 7.74], [5.37, 7.86, 8.4], [3.94, 5.38, 8.4], [1.43, 5.38, 8.39], [2.69, 4.65, 8.69], [0.0, 5.19, 9.43], [0.88, 6.71, 9.43], [4.49, 6.71, 9.43], [2.69, 8.78, 10.74], [1.8, 7.24, 10.74], [3.58, 7.24, 10.74], [2.69, 4.65, 11.57], [2.69, 6.12, 11.79], [4.1, 8.57, 11.79], [1.27, 8.57, 11.79], [0.0, 4.73, 12.44], [1.27, 6.94, 12.44], [4.1, 6.94, 12.44], [0.0, 6.2, 12.67], [2.69, 6.73, 13.5], [3.58, 8.27, 13.5], [1.8, 8.27, 13.5], [2.69, 5.68, 14.82], [4.48, 8.79, 14.82], [0.89, 8.79, 14.82], [0.0, 6.2, 15.65], [0.0, 7.68, 15.88], [4.1, 5.47, 15.88], [1.27, 5.47, 15.88], [2.69, 6.28, 16.53], [3.96, 8.49, 16.53], [1.41, 8.49, 16.53], [2.69, 7.75, 16.75], [0.0, 8.28, 17.58], [3.57, 5.17, 17.58], [1.79, 5.16, 17.59], [5.36, 7.22, 18.89], [4.47, 5.69, 18.9], [0.88, 5.68, 18.92], [2.66, 7.77, 19.69], [2.67, 9.23, 19.99], [1.4, 7.02, 19.95], [3.93, 7.04, 19.95], [5.37, 7.83, 20.54], [3.93, 5.41, 20.6], [1.39, 5.4, 20.65], [2.68, 4.65, 20.87], [5.3, 5.16, 21.65], [0.84, 6.74, 21.65], [4.44, 6.76, 21.62], [3.22, 8.14, 31.64], [1.17, 2.84, 31.59], [5.27, 8.79, 31.59], [4.94, 2.49, 31.67], [1.5, 9.15, 31.66], [0.53, 1.16, 30.31], [2.52, 0.45, 30.4], [3.92, 1.88, 30.4], [4.19, 0.09, 30.37], [2.25, 2.23, 30.36], [3.22, 8.15, 28.92], [1.22, 2.75, 28.92], [5.21, 8.88, 28.92], [4.92, 2.41, 28.92], [1.52, 9.23, 28.92], [0.53, 1.16, 27.5], [2.52, 0.41, 27.5], [3.91, 1.91, 27.5], [4.21, 0.08, 27.5], [2.23, 2.25, 27.5], [3.22, 8.15, 26.1], [1.23, 2.73, 26.07], [5.21, 8.89, 26.08], [4.92, 2.42, 26.06], [1.52, 9.22, 26.08], [0.53, 1.15, 24.66], [2.53, 0.44, 24.65], [3.9, 1.93, 24.62], [4.19, 0.12, 24.63], [2.2, 2.25, 24.6], [3.29, 8.16, 23.32], [1.12, 2.73, 23.12], [5.35, 8.82, 23.48], [4.83, 2.41, 23.09], [1.62, 9.19, 23.25], [3.22, 3.49, 31.64], [1.17, 7.5, 31.59], [5.27, 4.14, 31.59], [4.94, 7.14, 31.67], [1.5, 4.49, 31.66], [0.53, 5.82, 30.31], [2.52, 5.1, 30.4], [3.92, 6.53, 30.4], [4.19, 4.75, 30.37], [2.25, 6.89, 30.36], [3.22, 3.49, 28.92], [1.22, 7.4, 28.92], [5.21, 4.23, 28.92], [4.92, 7.06, 28.92], [1.52, 4.57, 28.92], [0.53, 5.82, 27.5], [2.52, 5.07, 27.5], [3.91, 6.57, 27.5], [4.21, 4.73, 27.5], [2.23, 6.9, 27.5], [3.22, 3.49, 26.09], [1.24, 7.4, 26.07], [5.2, 4.23, 26.07], [4.92, 7.08, 26.09], [1.51, 4.55, 26.08], [0.54, 5.82, 24.77], [2.55, 5.13, 24.63], [3.93, 6.55, 24.64], [4.22, 4.74, 24.58], [2.25, 6.9, 24.59], [3.17, 3.48, 23.32], [1.27, 7.41, 23.19], [5.21, 4.24, 23.12], [4.96, 7.14, 23.27], [1.41, 4.37, 23.64]], "largest_force_eV_per_A": 0.033}, "notes_on_the_results": {"warnings": ["Alone, the slab of B₆O has states deep in its gap, as a face that isn't fully reconstructed does. Its bare levels, the dipole and the work may therefore be far from a real surface's, and so may the line-up where the crystals hardly bond.", "The Fermi level has reached r²SCAN's own conduction band, whose carriers hold it back, so the barriers are less sure. The edges are read just behind the relaxed atoms."]}, "run_times": ["structure search with the learned potential PET-MAD and D3 (182 atoms): 600 s on 16 vCPUs (AMD EPYC).", "r²SCAN+rVV10 potentials and edges of a bulk crystal in our DFT code (14 atoms): 4 s on 16 vCPUs (AMD EPYC).", "HSE06 band edges of a bulk crystal in our DFT code (14 atoms): 8 s on 16 vCPUs (Intel Xeon).", "r²SCAN+rVV10 relaxation of a slab in our DFT code, 3 runs (70 to 182 atoms): 56 to 334 s each on 16 vCPUs (AMD EPYC).", "r²SCAN+rVV10 single point of a slab in our DFT code, 3 runs (70 to 182 atoms): 31 to 187 s each on 16 vCPUs (AMD EPYC, Intel Xeon)."]}